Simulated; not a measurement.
{"series": "Local modes of Al_Ga–v_Ga(-3) across hosts", "what_changes": "the host", "about": "These values are gathered from the members' own records, and the series may have further members that aren't given here. A pair of members is compared in the methods that have both. The methods disagree on it if two put it in opposite orders, each by more than any stated margin, and it's otherwise too close to tell if one is within that margin. Signs are counted likewise. A percentage is null where the mean size is within the margin. Agreement between methods doesn't show that they're right.", "quantities": [{"quantity": "the harmonic wavenumber of the highest local vibrational mode of the defect's light atoms and their neighbours, in cm⁻¹", "methods_and_checks": ["Plane-wave PAW DFT in VASP, by finite displacements, in cells of 64 to 224 sites. Each method relaxes the defect itself, on one fixed lattice. A mode counts as local only outside the host's phonon bands, so a defect with none may still vibrate faster than one whose mode lies in a gap between them. Another method's value is for the mode that is highest in r²SCAN, though it may not be that method's own highest. It's r²SCAN's value times their ratio, which may be from a smaller cell or fewer k-points. A small v is a vacancy. For modes of heavier atoms, r²SCAN passed a check against 45 measured lines in semiconductors, with none in an oxide. It found no mode for one. Its harmonic values of the rest were 2.0% off on average and 9% at worst, and its changes between defects in one host were 8% off, with the right sign in 269 of the 270 that were over 3%. HSE06 was about 2% off, and PBEsol and RPBE 3 to 4% too low."], "members": [{"member": "crystalline InGaZnO₄, with Ga and Zn ordered in rows", "note": "In r²SCAN it lies 17% above the host's phonon bands. The light atom with the largest share is Al (28%), which is nearest to O at 1.74 Å and O at 1.81 Å.", "r²SCAN": 819.0, "HSE06": 822.0, "PBEsol": 791.0, "RPBE": 797.0}, {"member": "wurtzite GaN", "note": "In r²SCAN it lies 16% above the host's phonon bands. The light atom with the largest share is Al (19%), which is nearest to N at 1.80 Å and N at 1.90 Å.", "r²SCAN": 860.0, "HSE06": 862.0, "PBEsol": 836.0, "RPBE": 843.0}], "agreement": {"margin": 10.0, "all methods": {"on_each_member's_sign": {"agree": 2, "disagree": 0}, "on_each_pair's_order": {"agree": 1, "disagree": 0}}, "HSE06 against r²SCAN": {"on_each_member's_sign": {"agree": 2, "disagree": 0}, "on_each_pair's_order": {"agree": 1, "disagree": 0}, "mean_difference": 2.5, "mean_absolute_difference_as_percent_of_the_mean_size": 0.3, "mean_absolute_difference_in_changes_between_members_as_percent_of_their_mean_size": 2.4}, "PBEsol against r²SCAN": {"on_each_member's_sign": {"agree": 2, "disagree": 0}, "on_each_pair's_order": {"agree": 1, "disagree": 0}, "mean_difference": -26.0, "mean_absolute_difference_as_percent_of_the_mean_size": 3.1, "mean_absolute_difference_in_changes_between_members_as_percent_of_their_mean_size": 9.8}, "RPBE against r²SCAN": {"on_each_member's_sign": {"agree": 2, "disagree": 0}, "on_each_pair's_order": {"agree": 1, "disagree": 0}, "mean_difference": -19.5, "mean_absolute_difference_as_percent_of_the_mean_size": 2.3, "mean_absolute_difference_in_changes_between_members_as_percent_of_their_mean_size": 12.2}}}]}